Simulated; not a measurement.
{"formula": "NdSm3Cu2O8", "space_group": "P4mm", "property": "effective masses", "method": {"name": "r²SCAN without spin–orbit coupling or phonons, as the bare bands' conductivity masses, averaged over each edge's carriers at 300 K", "program": "Our DFT code and BoltzTraP2 26.3.1", "known_error": "We have no test on magnets, whose masses depend strongly on the functional."}, "notes": ["A carrier's mass is the harmonic mean over directions.", "The distance to the next band is the least at one k-point, among the states within 0.1 eV of the edge.", "Real 4f levels, which are left out, can lie within the gap, and then take the place of a band edge.", "The moments are held in their order, which a real crystal may have lost at 300 K. Another order, even of nearly the same energy, can halve or double a heavy mass.", "Values are capped at 50 mₑ. A heavier mass is only rough, and the interpolation's noise can make it far too light.", "The remaining notes are on the crystal's structure and ground state.", "Nd and Sm are calculated as trivalent, with their 4f electrons held in the core, so those moments and levels are left out. Their PAW files are pslibrary's, regenerated with an added f projector that was set by agreement with VASP.", "Sm's empty 4f level may really lie below the conduction band, and narrow the gap.", "r²SCAN can choose the wrong magnetic order, or give one to a crystal that really has none."], "caution": "Some of these results are doubtful; see the notes after them.", "values": {"electron_mass_mₑ": 0.83, "electron_masses_by_direction_mₑ": {"in the ab plane": 0.55, "along c": "over 50"}, "electron_density_of_states_mass_mₑ": 1.6, "effective_density_of_conduction_states_at_300_K_per_cm3": 5.1e+19, "distance_to_the_next_conduction_band_of_its_spin_eV": 0.07, "hole_mass_mₑ": 0.5, "hole_masses_by_direction_mₑ": {"in the ab plane": 0.34, "along c": "over 50"}, "hole_density_of_states_mass_mₑ": 1.9, "effective_density_of_valence_states_at_300_K_per_cm3": 6.7e+19, "distance_to_the_next_valence_band_of_its_spin_eV": 0.04}, "structure": {"cell": {"a": 3.916, "c": 12.07}, "sites": [["Nd", "1a", 0, 0, 0], ["Sm", "1a", 0, 0, 0.3004], ["Sm", "1b", 0.5, 0.5, 0.4996], ["Sm", "1b", 0.5, 0.5, 0.7969], ["Cu", "1a", 0, 0, 0.6482], ["Cu", "1b", 0.5, 0.5, 0.1526], ["O", "2c", 0.5, 0, 0.152], ["O", "2c", 0.5, 0, 0.3999], ["O", "2c", 0.5, 0, 0.6481], ["O", "2c", 0.5, 0, 0.8963]], "relaxed_in": "r²SCAN", "starting_structure": "a guess, made by putting other elements into another crystal's structure, and relaxing or resizing it with learned potentials"}, "ground_state": {"method": "r²SCAN", "program": "our DFT code", "energy_above_hull_meV_per_atom": 1, "magnetic_order_without_4f_moments": "antiferromagnetic"}, "notes_on_the_results": {"notes": ["Electrons: 0.55 mₑ in the ab plane and 8300 along c, with a harmonic mean of 0.83. Their density-of-states mass, with all bands and valleys, is 1.61 mₑ. At the edge's own wavevector, the next band of its spin lies 0.07 eV higher. Among the states within 0.1 eV of the edge, that vertical distance is no smaller.", "Holes: 0.34 mₑ in the ab plane and 1500 along c, with a harmonic mean of 0.50. Their density-of-states mass, with all bands and valleys, is 1.93 mₑ. At the edge's own wavevector, the next band of its spin lies 0.05 eV lower. Among the states within 0.1 eV of the edge, that vertical distance falls to about 0.04 eV.", "The gap of these bands, 0.23 eV, is well under HSE06's, 2.36, but HSE06 can overstate the gaps of such compounds, so either may be the nearer.", "The magnetic cell is twice as large as the crystal's primitive cell. That folds the bands, so the next band can be the same one, brought from another wavevector.", "The remaining notes are on the crystal's structure and ground state.", "Without a U, the gap in r²SCAN of a compound with moments on an open d shell can be several times too narrow."]}, "run_times": {"this_property": ["Our DFT code, r²SCAN single point with band energies, 6 runs (28 atoms, 100 k-points, spin-polarised): from 31 s (bands at 41 k-points) to 1.9 min (bands at 320 k-points) on 16 vCPUs (AMD EPYC), summing to 8.4 min.", "BoltzTraP2, band interpolation and Boltzmann transport (28 atoms, 8 bands, 663 irreducible k-points): 12 s on 4 vCPUs (AMD EPYC).", "Together these used 2.2 vCPU-hours."]}}